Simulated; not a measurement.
{"subject": "a clean grain boundary", "material": "NiSi2 (fluorite)", "boundary": "Σ51 (117)[1-10] symmetric tilt boundary", "method": "Plane-wave PAW DFT in our DFT code, at 0 K, without vibrations or spin–orbit coupling. The cell is a periodic bicrystal of 96 atoms, with two equivalent boundaries about 13 Å apart. r²SCAN relaxed its atoms (to 0.01 eV/Å, from a shaken start in place of the program's test for saddles) and its third vector, with the other two held at r²SCAN's bulk lattice. The boundary's energy is the bicrystal's excess over the perfect crystal, on the same k-points in the plane. The work of separation is the energy to part one boundary into two faces in the same repeat, so it has no plastic work and no larger reconstruction. The faces are as the cut leaves them, and may keep part of the boundary. r²SCAN relaxed the faces on a coarser mesh, and their energy is on the bicrystal's. The values in PBEsol and RPBE are single points on r²SCAN's structures, scaled evenly to each method's own bulk volume. The bicrystal's mesh has 72 k-points, a Gaussian smearing of 0.15 eV is extrapolated to none, and the smooth cutoff's middle is 480 eV in r²SCAN, 450 eV in PBEsol and 450 eV in RPBE. The search for lower electronic states was on for these energies.", "search": "Potentials only proposed the structures. 3,309 trials, many with annealing, varied the grains' slide and the boundary's number of atoms, in repeats of up to 2 coincidence cells, at the crystal's own composition. Most ran on the learned potential NEP89, and the learned potential PET-MAD ranked the best. The first two searches, which were independent, ended on the same energy. r²SCAN relaxed 6 candidates, and this is the lowest that ended soundly, or the simplest within 0.003 J/m² plus 0.7% of it. The cut is the weakest that the potential found among 73 flat and wavy ones, with the two weakest compared in r²SCAN.", "lab_check": "Our energies of conducting compounds' boundaries have no lab check, as we found no usable measurement.", "our_tests": "These are of samples from all our crystals. Of 62 boundaries searched again, about three times as long and from other seeds, 4 fell by 3 to 5% in energy and no other by over 1%. In 30, grains 1.7 times as thick changed the energy by 1.3% on average (at most 6.5%), and the excess volume by 0.03 Å (10% of its mean). Relaxing 13 again, with no symmetry and the program's own tolerances and test for saddles, left 12 within 0.5%, while one grain of the other transformed. On six, VASP's r²SCAN was within 3% of our DFT code's in the work of separation, and in the energy within 4%, or 0.003 J/m² for a twin of 0.02.", "doubts": ["Its work of separation is an upper bound, as a larger repeat or a further search may find a weaker cut.", "Some of these results are doubtful; see the notes after them."], "geometry": {"relation": "The upper grain is the lower one turned by 180° about the boundary's normal.", "disorientation_deg": 22.8, "lower_grain's_directions": {"x": "[1-10]", "y": "[77-2]"}, "r²SCAN_lattice_constants_A": [5.386, 5.386, 5.386], "in_series": ["symmetric tilt about [1-10], at 22.8° (the tilt angle, which is 0° on (001))"]}, "boundary_energy_J_m2": {"r²SCAN": 0.923, "PBEsol": 1.018, "RPBE": 0.792}, "work_of_separation_J_m2": {"r²SCAN": 2.47, "PBEsol": 2.67, "RPBE": 1.85}, "agreement": "The methods agree on the sign of the boundary's energy, and span 24% of r²SCAN's value. The methods agree on the sign of the work of separation, and span 33% of r²SCAN's value.", "r²SCAN_form": {"about": "A bond joins unlike atoms within 2.92 Å, so any between like atoms go uncounted. An atom is disturbed if its nearest shells, of twelve or more atoms, lie, as a root mean square, over a tenth of the shortest bond from their places in either grain. A hole's radius is the distance from its middle to the nearest nucleus. Counts are for one boundary.", "excess_volume_A3_per_A2": 0.56, "repeat_in_coincidence_cells": 1, "repeat's_area_A2": 51.8, "the_boundary's_plane_is": "no mirror or glide plane", "disturbed_atoms_per_nm2": 56.0, "net_bonds_missing_per_nm2": 15.4, "bonds_cut_in_separation_per_nm2": 19.3, "shortest_distances_A": {"bicrystal": {"Ni–Ni": 2.54, "Ni–Si": 2.21, "Si–Si": 2.32}, "bulk": {"Ni–Ni": 3.81, "Ni–Si": 2.33, "Si–Si": 2.69}}, "roomiest_hole's_radius_A": {"bicrystal": 2.58, "bulk": 2.33}}, "r²SCAN_sites": {"about": "The 12 most disturbed of the boundary's unlike sites, and then the bulk's.", "columns": ["element", "height_over_the_boundary_A", "in_each_repeat", "bonds", "shortest_bond_A", "mean_bond_A", "voronoi_volume_A3", "bader_charge_e"], "rows": [["Si", 0.72, 1, 1, 2.24, 2.24, 17.5, 0.09], ["Si", -0.39, 1, 2, 2.35, 2.35, 15.8, 0.09], ["Si", -0.39, 1, 4, 2.38, 2.39, 15.0, 0.33], ["Si", -0.47, 1, 4, 2.46, 2.56, 18.1, 0.12], ["Ni", 0.87, 1, 7, 2.31, 2.4, 12.8, -0.56], ["Ni", -1.51, 1, 7, 2.22, 2.27, 11.6, -1.05], ["Ni", -1.67, 1, 7, 2.29, 2.38, 12.5, -0.59], ["Ni", -0.46, 1, 7, 2.28, 2.3, 12.0, -0.94], ["Si", 2.1, 1, 3, 2.32, 2.35, 14.9, 0.3], ["Si", 1.29, 1, 3, 2.28, 2.31, 15.7, 0.45], ["Si", 0.86, 1, 4, 2.32, 2.33, 14.8, 0.47], ["Ni", 1.76, 1, 6, 2.25, 2.34, 14.4, -0.64], ["Ni", "bulk", null, 8, 2.33, 2.33, 11.0, -0.98], ["Si", "bulk", null, 4, 2.33, 2.33, 14.0, 0.49]]}, "r²SCAN_other_forms": [{"repeat_in_coincidence_cells": 1, "boundary_energy_J_m2": 0.92, "excess_volume_A3_per_A2": 0.4}, {"repeat_in_coincidence_cells": 2, "boundary_energy_J_m2": 0.947, "excess_volume_A3_per_A2": 0.35}], "r²SCAN_structure": {"about": "The relaxed bicrystal, in Cartesian Å. One boundary lies at z = 12.62, and the other at about 0.", "cell": [[3.809, 0.0, 0.0], [1.904, 13.599, 0.0], [0.0, 0.0, 25.247]], "atoms": ["Si 2.86 5.86 0.72", "Si 0.95 1.88 0.86", "Ni 2.86 9.80 0.87", "Si 2.86 3.60 1.29", "Ni 2.86 13.33 1.76", "Si 2.86 7.73 2.10", "Si 4.76 9.50 2.20", "Ni 0.95 3.42 2.60", "Si 2.86 11.27 2.66", "Si 4.76 13.12 3.00", "Ni 4.76 7.49 3.39", "Si 0.95 1.32 3.43", "Si 2.86 3.28 3.81", "Si 0.95 5.22 4.05", "Ni 4.76 11.00 4.06", "Si 2.86 7.06 4.58", "Ni 2.86 1.15 4.79", "Si 4.76 8.93 5.08", "Si 2.86 10.74 5.35", "Ni 2.86 4.91 5.44", "Si 4.76 12.64 5.68", "Si 0.95 0.93 6.10", "Ni 2.86 8.62 6.37", "Si 2.86 2.80 6.45", "Si 0.95 4.63 6.68", "Ni 2.86 12.41 7.00", "Si 2.86 6.43 7.19", "Si 4.76 8.33 7.59", "Ni 0.95 2.57 7.76", "Si 2.86 10.30 7.97", "Si 4.76 12.17 8.33", "Ni 0.95 6.10 8.43", "Si 0.95 0.43 8.74", "Si 2.86 2.29 9.14", "Ni 4.76 10.05 9.18", "Si 0.95 4.04 9.63", "Si 2.86 5.80 9.79", "Ni 2.86 0.17 9.98", "Si 4.76 7.89 10.00", "Si 2.86 9.81 10.59", "Si 4.76 11.62 10.90", "Ni 2.86 3.70 10.96", "Ni 2.86 7.60 11.11", "Si 0.95 0.09 11.54", "Si 2.86 1.54 12.15", "Ni 2.86 11.46 12.16", "Si 0.95 4.44 12.23", "Si 4.76 6.81 12.23", "Si 2.86 7.74 13.35", "Si 4.76 11.72 13.49", "Ni 2.86 3.80 13.50", "Si 2.86 10.00 13.91", "Ni 2.86 0.27 14.39", "Si 2.86 5.87 14.72", "Si 0.95 4.10 14.82", "Ni 4.76 10.18 15.23", "Si 2.86 2.33 15.29", "Si 0.95 0.47 15.63", "Ni 0.95 6.11 16.02", "Si 4.76 12.28 16.05", "Si 2.86 10.32 16.44", "Si 4.76 8.38 16.67", "Ni 0.95 2.60 16.68", "Si 2.86 6.53 17.20", "Ni 2.86 12.45 17.41", "Si 0.95 4.67 17.70", "Si 2.86 2.86 17.98", "Ni 2.86 8.69 18.06", "Si 0.95 0.96 18.30", "Si 4.76 12.67 18.72", "Ni 2.86 4.98 18.99", "Si 2.86 10.80 19.07", "Si 4.76 8.97 19.31", "Ni 2.86 1.19 19.62", "Si 2.86 7.17 19.81", "Si 0.95 5.27 20.22", "Ni 4.76 11.03 20.39", "Si 2.86 3.30 20.59", "Si 0.95 1.42 20.95", "Ni 4.76 7.50 21.06", "Si 4.76 13.17 21.36", "Si 2.86 11.31 21.77", "Ni 0.95 3.55 21.80", "Si 4.76 9.56 22.25", "Si 2.86 7.80 22.42", "Ni 2.86 13.43 22.61", "Si 0.95 5.71 22.62", "Si 2.86 3.79 23.21", "Si 0.95 1.98 23.52", "Ni 2.86 9.90 23.58", "Ni 2.86 6.00 23.73", "Si 4.76 13.51 24.16", "Si 2.86 12.06 24.78", "Ni 2.86 2.13 24.78", "Si 4.76 9.16 24.85", "Si 0.95 6.79 24.85"]}, "notes_on_the_results": {"doubts": ["Few or none of the search's random starts led straight to this form, so a lower one may well exist.", "The grains are distorted even in their middles (an atom's neighbours lie up to 0.17 Å from their places), so the two boundaries interact. ", "Its other forms may differ from it only in their grains' thickness."]}, "run_times": ["search for the boundary's low forms, on the learned potential NEP89 (in LAMMPS) and the learned potential PET-MAD, 6 runs: 1,016 to 1,693 s each on 16 vCPUs (AMD EPYC).", "r²SCAN relaxation of the bulk, in our DFT code (3 atoms): 19 s on 16 vCPUs (AMD EPYC).", "r²SCAN relaxation of one form of the boundary, with single points of it and of the perfect crystal, in our DFT code, 3 runs (96 to 102 atoms): 369 to 779 s each on 16 vCPUs (AMD EPYC, Intel Xeon).", "r²SCAN relaxation of one form of the boundary, with single points of it and of the perfect crystal, in our DFT code, 3 runs (186 to 198 atoms): 402 to 523 s each on 32 vCPUs (AMD EPYC).", "r²SCAN single points of the bicrystal and the perfect crystal, in our DFT code (96 atoms): 1,210 s on 16 vCPUs (AMD EPYC).", "search for the weakest cut, on the learned potential PET-MAD (96 atoms): 99 s on 16 vCPUs (AMD EPYC).", "r²SCAN relaxation and single point of the cleaved cell, in our DFT code, 2 runs (96 atoms): 647 to 739 s each on 32 vCPUs (AMD EPYC).", "PBEsol relaxation of the bulk, in our DFT code (3 atoms): 17 s on 16 vCPUs (AMD EPYC).", "PBEsol single points of the bicrystal and the perfect crystal, in our DFT code (96 atoms): 629 s on 16 vCPUs (AMD EPYC).", "PBEsol single point of the cleaved cell, in our DFT code (96 atoms): 296 s on 32 vCPUs (Intel Xeon).", "RPBE relaxation of the bulk, in our DFT code (3 atoms): 24 s on 16 vCPUs (AMD EPYC).", "RPBE single points of the bicrystal and the perfect crystal, in our DFT code (96 atoms): 676 s on 16 vCPUs (Intel Xeon).", "RPBE single point of the cleaved cell, in our DFT code (96 atoms): 315 s on 32 vCPUs (AMD EPYC).", "r²SCAN single points of the bicrystal and the perfect crystal, in our DFT code, 2 runs (102 to 186 atoms): 904 to 1,003 s each on 32 vCPUs (AMD EPYC, Intel Xeon)."]}